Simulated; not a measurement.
{"material": "Pm-3m LaSn₃(111) on R-3m Bi₂GeTe₄(0001)", "family": "metals on semiconductors and insulators", "design": {"substrate": "Bi2GeTe4", "film": "LaSn3", "fit": 1}, "method": "One abrupt interface between two stoichiometric slabs in vacuum, at 0 K, with the film strained to the substrate. Indices are on the axes of each space group's standard setting. Each crystal was relaxed beforehand in r²SCAN+rVV10 in VASP. The learned potential PET-MAD ranked its faces and endings, and with D3 chose the arrangement, and but for magnetic metals and some other magnets set the film's thinning and inner displacements and each slab's far face, which DFT holds as they are. r²SCAN+rVV10 in our DFT code (PAW, 480 eV, dipole correction) relaxed up to 6 Å on each side of the interface, and the same atoms of each slab alone, for up to three pairs of endings. The values are those of the pair with the highest work of separation less the cost of its two cuts, which is the potential's less what the bare slabs gain in DFT. Band edges are those of the unstrained bulk crystals in HSE06, plus any spin–orbit shift, lined up by the atoms' potentials in each slab's middle, and followed to the interface along any field there. The spin–orbit shifts of Bi₂GeTe₄ are HSE06's own, on that build. They're how far the whole zone's edges move, against the mean potential, when the coupling is turned on.", "check_against_measurements": {"summary": "The barriers were compared with published measurements on 249 pairs, whatever face was measured and with a pair's two barriers related by its measured gap, and were 0.45 eV off for electrons and 0.53 for holes (root mean square), with the largest misses on wide gaps. Their differences between two substrates under one metal beat predicting none, though for electrons only narrowly without the gaps of over 5 eV, but those between two metals on one substrate didn't: they were 0.44 eV off against 0.38, though 70% of those measured at 0.2 eV or more had the right sign. The works were compared with those of 62 pairs, mostly from liquid drops on ceramics or glass and then raised by 28% (the median by which the solid metals' calculated surface energies exceed their liquids' measured surface tensions), and were 0.76 J/m² too high on average, most of all on nitrides, SiC and diamond, and their differences were worse than predicting none (1.04 against 0.54 J/m²). The dipole is unchecked. Where two metals' barriers were calculated to differ by 0.65 eV or more, the measured difference was typically a third of that, so a ranking of metals is the calculation's, and may not hold in real contacts. The 25 electron barriers that were calculated at 0.6 eV or less, with 1.5 eV or more for holes, were 0.5 eV too low on average. About a fifth of the library was added after this comparison: most of its magnets, ordered alloys and semimetals, every crystal of over 24 atoms, and those with Pr, Nd or a noble gas. Eleven electron barriers with those metals, seven of them Cr's, were then 0.77 eV off, or 0.43 without Cr on BN, which was 2.2 eV too low. Three more were stopped unfinished.", "properties": {"electron barrier": {"bar": "missed, with an error in a change of substrate of 0.63 eV, against a bar of 0.40 and 1.31 for predicting no change", "least_change_taken_as_resolved": "0.65 eV"}, "hole barrier": {"bar": "missed, with an error in a change of substrate of 0.80 eV, against a bar of 0.40 and 1.71 for predicting no change", "least_change_taken_as_resolved": "0.8 eV"}}, "failed": {"a barrier's change between two metals on one substrate": "an error of 0.44 eV, against a bar of 0.40 and 0.38 for predicting no change", "work of separation": "an error in a change of 1.04 J/m², against a bar of 0.45 and 0.54 for predicting no change"}}, "known_limit": "Against measurements of liquid metals on crystals with a gap, this method's works of separation did worse than predicting no change. They are those of ideal, clean faces, and can be many times the measured ones, above all on diamond, SiC and nitrides. Our DFT code often warns that a k-mesh, which is shifted off Γ, lacks the crystal's symmetry. For 107 bulk crystals with that warning, the HSE06 gaps were within 0.1 eV of VASP's. Its effect on the slabs is untested.", "warnings": ["Nothing tests how far the two crystals would react in time, or whether this interface could be grown. Other faces, endings or oxygen contents can give very different values."], "caution": "Some of these results are doubtful; see the notes after them.", "substrate": {"formula": "Bi2GeTe4", "space_group": "R-3m", "lattice_lengths_A": [4.333, 4.333, 42.277], "face": "(0001)", "cells_in_the_ending": 1, "outer_planes_before_relaxing": "Te, Bi at 1.7 Å", "on_the_relaxed_bare_face": "each element's outermost atom lies at a depth of 0.0 Å for Te, 1.7 Å for Bi and 5.5 Å for Ge", "hse06_gap_eV": 0.11, "r2scan_rvv10_gap_without_spin_orbit_coupling_eV": 0.88, "spin_orbit_coupling_included": true, "bare_ionisation_energy_eV": 5.12, "bare_electron_affinity_eV": 5.01}, "film": {"formula": "LaSn3", "space_group": "Pm-3m", "lattice_lengths_A": [4.781, 4.781, 4.781], "face": "(111)", "cells_in_the_ending": 1, "outer_planes_before_relaxing": "LaSn₃, LaSn₃ at 2.8 Å", "on_the_relaxed_bare_face": "each element's outermost atom lies at a depth of 0.0 Å for Sn and 0.2 Å for La", "note": "The lattice lengths are the unstrained crystal's, and the bare levels the strained film's.", "bare_work_function_eV": 3.76}, "fit": "3 cells of LaSn₃(111) on 7 of Bi₂GeTe₄(0001), with [1-21] along [41-50], in 113.8 Å² and 158 atoms; the film is strained by −2.1% and −2.1% in the plane and +1.8% along its normal", "values": {"electron_barrier_eV": null, "hole_barrier_eV": null, "work_of_separation_J_per_m2": 0.5, "shortest_distance_across_A": 3.31, "interface_dipole_eV": null}, "standard_errors": {"electron_barrier_eV": null, "hole_barrier_eV": null, "interface_dipole_eV": null}, "definitions": {"electron_barrier_eV": "The substrate's conduction edge less the Fermi level.", "hole_barrier_eV": "The Fermi level less the substrate's valence edge.", "work_of_separation_J_per_m2": "The energy to part the interface into two relaxed slabs, with the film still strained.", "shortest_distance_across_A": "The shortest distance between an atom of the substrate and one of the film.", "interface_dipole_eV": "How far joining raises the film's levels against the substrate's, from where a common vacuum level puts them.", "standard_errors": "Rough allowances for tied endings, a field in a slab, charge in r²SCAN's bands or a semimetal's gap on the k-mesh. They aren't statistical, and leave out the method's own error."}, "search": ["the learned potential PET-MAD, with D3's dispersion, relaxed 32 placings, and has a work of separation of 0.66 J/m² for this one", "Bi₂GeTe₄ ends, before relaxing and in one cell of its face, in Te, Bi at 1.7 Å", "LaSn₃ ends, before relaxing and in one cell of its face, in LaSn₃, LaSn₃ at 2.8 Å"], "other_endings": [], "bonding": "shortest distance across 3.31 Å (La–Te, the film's atom first); contacts within 1.17 times their covalent radii and 0.7 Å of both atoms' shortest: La–Te 6.2 per nm² at 3.31–3.85 Å", "structure": {"cell_A": [[-2.166, 11.256, 0.0], [-8.665, -7.504, 0.0], [0.0, 0.0, 53.76]], "symbols": "Te Bi Te Ge Te Bi Te Te Bi Te Ge Te Bi Te Te Bi Te Ge Te Bi Te Te Bi Te Ge Te Bi Te Te Bi Te Ge Te Bi Te Te Bi Te Ge Te Bi Te Te Bi Te Ge Te Bi Te Te Bi Te Ge Te Bi Te Te Bi Te Ge Te Bi Te Te Bi Te Ge Te Bi Te Te Bi Te Ge Te Bi Te Te Bi Te Ge Te Bi Te Te Bi Te Ge Te Bi Te Te Bi Te Ge Te Bi Te La Sn Sn Sn La Sn Sn Sn La Sn Sn Sn La Sn Sn Sn La Sn Sn Sn La Sn Sn Sn La Sn Sn Sn La Sn Sn Sn La Sn Sn Sn La Sn Sn Sn La Sn Sn Sn La Sn Sn Sn La Sn Sn Sn La Sn Sn Sn La Sn Sn Sn", "substrate_atoms": 98, "positions_from_the_learned_potential_A": [[-4.33, -2.5, 7.24], [-8.66, 0.0, 8.98], [-6.5, -1.25, 11.09], [-4.33, -2.5, 12.73], [-8.67, -0.0, 14.38], [-6.5, -1.25, 16.47], [-4.33, -2.5, 18.21], [-4.33, -0.0, 21.34], [-6.5, -1.25, 23.08], [-4.33, -2.5, 25.17], [-6.5, -3.75, 26.82], [-6.46, -1.28, 28.57], [-4.33, -2.54, 30.52], [-6.47, -3.83, 32.32], [-6.5, 1.25, 7.24], [-10.83, 3.75, 8.98], [-8.66, 2.5, 11.09], [-6.5, 1.25, 12.73], [-10.83, 3.75, 14.38], [-8.67, 2.5, 16.47], [-6.5, 1.25, 18.21], [-6.5, 3.75, 21.34], [-8.67, 2.5, 23.08], [-6.5, 1.25, 25.17], [-8.67, -0.0, 26.82], [-8.68, 2.49, 28.47], [-6.54, 1.26, 30.52], [-8.73, -0.05, 32.43], [-2.16, 1.25, 7.24], [-6.49, 3.75, 8.98], [-4.33, 2.5, 11.09], [-2.17, 1.25, 12.73], [-6.5, 3.75, 14.38], [-4.33, 2.5, 16.47], [-2.17, 1.25, 18.21], [-2.17, 3.75, 21.34], [-4.33, 2.5, 23.08], [-2.17, 1.25, 25.17], [-4.33, -0.0, 26.82], [-4.38, 2.48, 28.56], [-2.14, 1.28, 30.52], [-4.34, 0.0, 32.24], [-4.33, 5.0, 7.24], [-6.49, -3.75, 8.98], [-6.5, 6.26, 11.09], [-4.33, 5.0, 12.73], [-6.5, -3.75, 14.38], [-6.5, 6.25, 16.47], [-4.33, 5.0, 18.21], [-4.33, 7.5, 21.34], [-6.5, 6.25, 23.08], [-4.33, 5.0, 25.17], [-6.5, 3.75, 26.82], [-6.48, 6.25, 28.47], [-4.34, 5.03, 30.57], [-6.59, 3.77, 32.32], [-8.66, 5.0, 7.24], [-2.16, 3.75, 8.98], [-8.66, -5.0, 11.09], [-8.67, 5.0, 12.73], [-2.17, 3.75, 14.38], [-8.67, -5.0, 16.47], [-8.67, 5.0, 18.21], [-6.5, -3.75, 21.34], [-8.67, -5.0, 23.08], [-8.67, 5.0, 25.17], [0.0, 0.0, 26.82], [-8.68, -4.98, 28.47], [-8.67, 5.0, 30.41], [-8.61, -7.44, 32.32], [-8.66, -2.5, 7.24], [-4.33, 7.51, 8.98], [-2.16, 6.26, 11.09], [-8.67, -2.5, 12.73], [-4.33, 7.5, 14.38], [-2.17, 6.25, 16.47], [-8.67, -2.5, 18.21], [-8.67, -0.0, 21.34], [-2.17, 6.25, 23.08], [-8.67, -2.5, 25.17], [-2.17, 3.75, 26.82], [-2.17, 6.25, 28.56], [-8.7, -2.52, 30.57], [-2.19, 3.83, 32.43], [-2.16, 8.76, 7.24], [-4.33, 0.0, 8.98], [-2.16, -1.25, 11.09], [-2.17, 8.76, 12.73], [-4.33, -0.0, 14.38], [-2.17, -1.25, 16.47], [-2.17, 8.76, 18.21], [-0.0, -0.0, 21.34], [-2.17, -1.25, 23.08], [-2.17, 8.76, 25.17], [-4.33, 7.5, 26.82], [-2.16, -1.2, 28.57], [-2.15, 8.73, 30.57], [-4.26, 7.48, 32.43], [-7.94, 1.28, 46.31], [-3.68, 4.97, 46.52], [-4.7, 1.99, 46.51], [-6.75, 4.37, 46.51], [-8.66, 5.03, 43.61], [-6.44, 2.57, 43.73], [-5.39, 5.59, 43.73], [-9.81, 1.93, 43.73], [-5.05, 3.78, 40.93], [-9.39, 0.03, 40.93], [-8.3, 3.15, 40.93], [-6.14, 0.65, 40.93], [-7.97, 1.26, 38.27], [-3.59, 5.06, 38.04], [-4.71, 1.91, 38.17], [-6.9, 4.4, 37.99], [-8.67, 5.01, 34.78], [-6.47, 2.53, 35.41], [-5.43, 5.6, 35.4], [-9.79, 1.92, 35.4], [-1.44, 2.53, 46.31], [-5.84, -1.28, 46.52], [-6.87, -4.26, 46.51], [-8.92, -1.88, 46.51], [-2.16, 6.28, 43.61], [-8.61, -3.68, 43.73], [-7.56, -0.66, 43.73], [-3.31, 3.18, 43.73], [-7.22, -2.48, 40.93], [-2.89, 1.28, 40.93], [-1.8, 4.4, 40.93], [-8.3, -5.6, 40.93], [-1.45, 2.54, 38.27], [-5.78, -1.25, 38.17], [-6.85, -4.39, 37.99], [-9.06, -1.86, 38.04], [-2.17, 6.26, 34.97], [-8.62, -3.72, 35.4], [-7.54, -0.73, 35.43], [-3.38, 3.17, 35.43], [-5.77, 7.54, 46.31], [-10.18, 3.72, 46.52], [-2.53, 8.25, 46.51], [-2.42, -0.63, 46.51], [-4.32, 0.03, 43.61], [-4.28, 8.82, 43.73], [-1.06, 0.59, 43.73], [-5.48, -3.08, 43.73], [-2.89, 10.03, 40.93], [-7.22, 6.28, 40.93], [-3.97, -1.85, 40.93], [-3.97, 6.9, 40.93], [-5.76, 7.51, 38.27], [-10.08, 3.81, 37.98], [-2.52, 8.12, 38.04], [-2.5, -0.61, 38.17], [-4.33, 0.01, 35.49], [-4.25, 8.87, 35.42], [-1.08, 0.61, 35.41], [-5.45, -3.09, 35.41]], "relaxed_positions_A": [[-4.33, -2.5, 7.24], [-8.66, 0.0, 8.98], [-6.5, -1.25, 11.09], [-4.33, -2.5, 12.73], [-8.67, 0.0, 14.38], [-6.5, -1.25, 16.47], [-4.33, -2.5, 18.21], [-4.33, 0.0, 21.34], [-6.5, -1.25, 23.08], [-4.33, -2.5, 25.17], [-6.5, -3.75, 26.82], [-6.47, -1.28, 28.52], [-4.31, -2.55, 30.53], [-6.5, -3.82, 32.32], [-6.5, 1.25, 7.24], [-10.83, 3.75, 8.98], [-8.66, 2.5, 11.09], [-6.5, 1.25, 12.73], [-10.83, 3.75, 14.38], [-8.67, 2.5, 16.47], [-6.5, 1.25, 18.21], [-6.5, 3.75, 21.34], [-8.67, 2.5, 23.08], [-6.5, 1.25, 25.17], [-8.67, 0.0, 26.82], [-8.67, 2.48, 28.46], [-6.55, 1.26, 30.52], [-8.71, -0.03, 32.41], [-2.16, 1.25, 7.24], [-6.49, 3.75, 8.98], [-4.33, 2.5, 11.09], [-2.17, 1.25, 12.73], [-6.5, 3.75, 14.38], [-4.33, 2.5, 16.47], [-2.17, 1.25, 18.21], [-2.17, 3.75, 21.34], [-4.33, 2.5, 23.08], [-2.17, 1.25, 25.17], [-4.33, 0.0, 26.82], [-4.37, 2.49, 28.52], [-2.13, 1.29, 30.54], [-4.33, -0.0, 32.26], [-4.33, 5.0, 7.24], [-6.49, -3.75, 8.98], [-6.5, 6.26, 11.09], [-4.33, 5.0, 12.73], [-6.5, -3.75, 14.38], [-6.5, 6.25, 16.47], [-4.33, 5.0, 18.21], [-4.33, 7.5, 21.34], [-6.5, 6.25, 23.08], [-4.33, 5.0, 25.17], [-6.5, 3.75, 26.82], [-6.47, 6.27, 28.46], [-4.31, 5.03, 30.57], [-6.55, 3.79, 32.3], [-8.66, 5.0, 7.24], [-2.16, 3.75, 8.98], [-8.66, -5.0, 11.09], [-8.67, 5.0, 12.73], [-2.17, 3.75, 14.38], [-8.67, -5.0, 16.47], [-8.67, 5.0, 18.21], [-6.5, -3.75, 21.34], [-8.67, -5.0, 23.08], [-8.67, 5.0, 25.17], [0.0, 0.0, 26.82], [-8.69, -4.99, 28.45], [-8.67, 5.01, 30.42], [-8.6, -7.48, 32.31], [-8.66, -2.5, 7.24], [-4.33, 7.51, 8.98], [-2.16, 6.26, 11.09], [-8.67, -2.5, 12.73], [-4.33, 7.5, 14.38], [-2.17, 6.25, 16.47], [-8.67, -2.5, 18.21], [-8.67, 0.0, 21.34], [-2.17, 6.25, 23.08], [-8.67, -2.5, 25.17], [-2.17, 3.75, 26.82], [-2.17, 6.26, 28.48], [-8.71, -2.49, 30.56], [-2.17, 3.81, 32.42], [-2.16, 8.76, 7.24], [-4.33, 0.0, 8.98], [-2.16, -1.25, 11.09], [-2.17, 8.76, 12.73], [-4.33, 0.0, 14.38], [-2.17, -1.25, 16.47], [-2.17, 8.76, 18.21], [0.0, 0.0, 21.34], [-2.17, -1.25, 23.08], [-2.17, 8.76, 25.17], [-4.33, 7.5, 26.82], [-2.16, -1.21, 28.51], [-2.16, 8.72, 30.56], [-4.28, 7.48, 32.42], [-7.98, 1.29, 46.36], [-3.72, 4.98, 46.57], [-4.74, 2.0, 46.56], [-6.79, 4.38, 46.56], [-8.7, 5.04, 43.66], [-6.48, 2.58, 43.78], [-5.43, 5.6, 43.78], [-9.85, 1.93, 43.78], [-5.09, 3.78, 40.98], [-9.43, 0.03, 40.98], [-8.34, 3.16, 40.98], [-6.18, 0.66, 40.98], [-7.98, 1.26, 38.28], [-3.65, 5.04, 38.14], [-4.74, 1.93, 38.19], [-6.91, 4.41, 38.02], [-8.64, 5.01, 34.9], [-6.46, 2.53, 35.45], [-5.41, 5.58, 35.39], [-9.8, 1.94, 35.39], [-1.48, 2.54, 46.36], [-5.88, -1.27, 46.57], [-6.91, -4.26, 46.56], [-8.96, -1.88, 46.56], [-2.2, 6.29, 43.66], [-8.65, -3.68, 43.78], [-7.6, -0.66, 43.78], [-3.35, 3.18, 43.78], [-7.26, -2.47, 40.98], [-2.93, 1.28, 40.98], [-1.84, 4.41, 40.98], [-8.34, -5.6, 40.98], [-1.47, 2.54, 38.28], [-5.81, -1.26, 38.19], [-6.87, -4.39, 38.03], [-9.03, -1.87, 38.13], [-2.15, 6.25, 35.38], [-8.57, -3.72, 35.39], [-7.51, -0.79, 35.42], [-3.43, 3.18, 35.45], [-5.81, 7.54, 46.36], [-10.22, 3.73, 46.57], [-2.57, 8.25, 46.56], [-2.46, -0.62, 46.56], [-4.36, 0.04, 43.66], [-4.32, 8.83, 43.78], [-1.1, 0.6, 43.78], [-5.52, -3.07, 43.78], [-2.93, 10.04, 40.98], [-7.26, 6.29, 40.98], [-4.01, -1.84, 40.98], [-4.01, 6.91, 40.98], [-5.78, 7.52, 38.28], [-10.1, 3.79, 38.03], [-2.54, 8.17, 38.13], [-2.5, -0.61, 38.19], [-4.31, 0.01, 35.57], [-4.18, 8.91, 35.42], [-1.04, 0.59, 35.44], [-5.45, -3.11, 35.45]], "largest_force_eV_per_A": 0.035}, "notes_on_the_results": {"warnings": ["Spin–orbit coupling may close or invert Bi₂GeTe₄'s gap, so its edges may be out by a few tenths of an eV.", "The Fermi level has reached r²SCAN's own conduction band, whose carriers hold it back, so the barriers are less sure. The edges are read just behind the relaxed atoms.", "The comparison with measurements had no search of the whole zone, and took every spin–orbit shift from r²SCAN, so it doesn't test how the edges of Bi₂GeTe₄ are found here."], "why_null": "Values of electron_barrier_eV, hole_barrier_eV and interface_dipole_eV that aren't known to be sound are left out."}, "run_times": ["structure search with the learned potential PET-MAD and D3 (158 atoms): 171 s on 16 vCPUs (AMD EPYC).", "r²SCAN+rVV10 potentials and edges of a bulk crystal in our DFT code (7 atoms): 7 s on 16 vCPUs (AMD EPYC).", "HSE06 band edges of a bulk crystal in our DFT code (7 atoms): 14 s on 16 vCPUs (AMD EPYC).", "r²SCAN+rVV10 relaxation of a slab in our DFT code, 3 runs (60 to 158 atoms): 45 to 1,320 s each on 16 vCPUs (AMD EPYC, Intel Xeon).", "r²SCAN+rVV10 single point of a slab in our DFT code (158 atoms): 581 s on 60 vCPUs (Intel Xeon).", "r²SCAN+rVV10 single point of a slab in our DFT code, 2 runs (60 to 98 atoms): 87 to 240 s each on 16 vCPUs (AMD EPYC, Intel Xeon).", "HSE06 band edges of Bi₂GeTe₄, at listed points and over the zone, in our DFT code (7 atoms): 21 s on 16 vCPUs (Intel Xeon).", "HSE06 band edges of Bi₂GeTe₄ over the zone, without and with spin–orbit coupling, each started from r²SCAN, in our DFT code (7 atoms): 93 s on 16 vCPUs (Intel Xeon)."]}